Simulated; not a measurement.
{"formula": "MgVRh", "space_group": "P4/nmm", "property": "Bader charges", "method": {"name": "r²SCAN, with Bader's analysis of the density", "program": "our DFT code", "known_error": "In our tests on over 100 crystals, our DFT code's and VASP's mean charges of an element differed by 0.01 e in the median, and by about 0.3 e at most, in perchlorates, where our DFT code's match a calculation with all the electrons."}, "notes": ["A Bader charge is not an oxidation state: in a salt it's usually smaller, and in an alloy it also counts how the atoms share the space.", "Our own script averages the atoms' charges, and gives any maximum of the density on a bond between two like atoms of a non-metal or metalloid to those atoms.", "Electrons between the atoms, as in an electride, count as an atom's unless the density has a maximum there."], "values": {"mean_charges_e": {"Mg": 1.33, "V": 0.73, "Rh": -2.06}, "mean_basin_volumes_Å3": {"Mg": 8.5, "V": 10.8, "Rh": 26.9}}, "structure": {"origin_choice": 2, "cell": {"a": 2.976, "c": 10.439}, "sites": [["Mg", "2c", 0.25, 0.25, 0.1203], ["V", "2c", 0.25, 0.25, 0.426], ["Rh", "2c", 0.25, 0.25, 0.7098]], "relaxed_in": "r²SCAN", "starting_structure": "a guess, made by putting other elements into another crystal's structure, and relaxing or resizing it with learned potentials"}, "ground_state": {"method": "r²SCAN", "program": "our DFT code", "energy_above_hull_meV_per_atom": 2, "magnetic_order": "none"}, "run_times": {"this_property": ["Our DFT code, r²SCAN single point with Bader charges (6 atoms, 972 k-points): 13 s on 4 vCPUs (AMD EPYC)."]}}